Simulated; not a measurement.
{"material": "Ia-3 Gd₂O₃(110) on Fd-3m MgSc₂S₄(110)", "family": "junctions of semiconductors and insulators", "design": {"substrate": "MgSc2S4", "film": "Gd2O3", "fit": 1}, "method": "One abrupt interface between two stoichiometric slabs in vacuum, at 0 K, with the film strained to the substrate. Indices are on the axes of each space group's standard setting. Each crystal was relaxed beforehand in r²SCAN+rVV10 in VASP. The learned potential PET-MAD ranked its faces and endings, and with D3 chose the arrangement, and but for magnetic metals and some other magnets set the film's thinning and inner displacements and each slab's far face, which DFT holds as they are. r²SCAN+rVV10 in our DFT code (PAW, 480 eV, dipole correction) relaxed up to 6 Å on each side of the interface, and the same atoms of each slab alone, for up to three pairs of endings. The values are those of the pair with the highest work of separation less the cost of its two cuts, which is the potential's less what the bare slabs gain in DFT. Band edges are those of the unstrained bulk crystals in HSE06, plus any spin–orbit shift from r²SCAN in VASP, lined up by the atoms' potentials in each slab's middle, and followed to the interface along any field there.", "check_against_measurements": {"summary": "The valence offsets were compared with published measurements on 103 pairs, whatever face was measured, and the conduction offsets on 40, many of them derived from measured gaps. They were 0.91 and 0.93 eV off (root mean square). Half of the valence offsets were within 0.38 eV, but 19 missed by over 1 eV, and the worst by 3.9 eV. Sorted afterwards, those with a face that is said to be made neutral by a partly filled plane, or with a warning of a field, did no better than predicting no change, and those with a gap of over 6 eV were about 1.2 eV off. The work and the dipole are unchecked. About a fifth of the library was added after this comparison: most of its magnets, ordered alloys and semimetals, every crystal of over 24 atoms, and those with Pr, Nd or a noble gas.", "properties": {"valence offset": {"bar": "missed, with a mean error in a change of 0.92 eV, against a bar of 0.35 and 1.76 for predicting no change", "least_change_taken_as_resolved": "0.95 eV"}, "conduction offset": {"bar": "missed, with a mean error in a change of 0.70 eV, against a bar of 0.35 and 1.42 for predicting no change", "least_change_taken_as_resolved": "0.95 eV"}}}, "known_limit": "Where our DFT code holds a lanthanide's 4f shell in the core, it uses pslibrary's PAW files with an added f projector. That projector was set by agreement with VASP, so a repeat in VASP isn't wholly independent. Our DFT code often warns that a k-mesh, which is shifted off Γ, lacks the crystal's symmetry. For 107 bulk crystals with that warning, the HSE06 gaps were within 0.1 eV of VASP's. Its effect on the slabs is untested.", "warnings": ["The 4f electrons of Gd are held in the core, as for a trivalent atom, by pslibrary's PAW files with an added f projector that was set by agreement with VASP.", "Only those faces of Gd₂O₃ that have small cells were tried, so it may have one of lower energy.", "Nothing tests how far the two crystals would react in time, or whether this interface could be grown. Other faces, endings or oxygen contents can give very different values."], "caution": "Some of these results are doubtful; see the notes after them.", "substrate": {"formula": "MgSc2S4", "space_group": "Fd-3m", "lattice_lengths_A": [10.634, 10.634, 10.634], "face": "(110)", "cells_in_the_ending": 1, "outer_planes_before_relaxing": "ScS₂, Mg₂Sc₂S₄ at 2.0 Å (the cut goes through a plane of Sc₂S₄, and leaves it partly filled, with ScS₂)", "on_the_relaxed_bare_face": "each element's outermost atom lies at a depth of 0.0 Å for S, 0.4 Å for Sc and 1.6 Å for Mg", "hse06_gap_eV": 2.61, "r2scan_rvv10_gap_without_spin_orbit_coupling_eV": 1.96, "spin_orbit_coupling_included": false, "bare_ionisation_energy_eV": 6.31, "bare_electron_affinity_eV": 3.71}, "film": {"formula": "Gd2O3", "space_group": "Ia-3", "lattice_lengths_A": [10.717, 10.717, 10.717], "face": "(110)", "cells_in_the_ending": 1, "outer_planes_before_relaxing": "Gd₃O₃, GdO₃ at 0.4 Å, GdO₃ at 1.9 Å, Gd₃O₂ at 2.2 Å", "on_the_relaxed_bare_face": "each element's outermost atom lies at a depth of 0.0 Å for O and 0.0 Å for Gd", "note": "The lattice lengths are the unstrained crystal's, and the bare levels the strained film's.", "hse06_gap_eV": 5.39, "r2scan_rvv10_gap_without_spin_orbit_coupling_eV": 4.34, "spin_orbit_coupling_included": true, "bare_ionisation_energy_eV": 5.67, "bare_electron_affinity_eV": 0.28}, "fit": "2 cells of Gd₂O₃(110) on 2 of MgSc₂S₄(110), with [001] along [001], in 159.9 Å² and 340 atoms; the film is strained by −0.8% and −0.8% in the plane and +0.7% along its normal", "values": {"valence_offset_eV": -0.59, "conduction_offset_eV": 2.19, "work_of_separation_J_per_m2": 1.26, "shortest_distance_across_A": 1.89, "interface_dipole_eV": -1.23, "alignment": "straddling (type I), with the lower conduction edge in MgSc₂S₄ and the higher valence edge in MgSc₂S₄"}, "standard_errors": {}, "definitions": {"valence_offset_eV": "The film's valence edge less the substrate's.", "conduction_offset_eV": "The film's conduction edge less the substrate's.", "work_of_separation_J_per_m2": "The energy to part the interface into two relaxed slabs, with the film still strained.", "shortest_distance_across_A": "The shortest distance between an atom of the substrate and one of the film.", "interface_dipole_eV": "How far joining raises the film's levels against the substrate's, from where a common vacuum level puts them."}, "search": ["the learned potential PET-MAD, with D3's dispersion, relaxed 32 placings of 2 pairs of endings, and has a work of separation of 1.30 J/m² for this one", "MgSc₂S₄ ends, before relaxing and in one cell of its face, in ScS₂, Mg₂Sc₂S₄ at 2.0 Å (the cut goes through a plane of Sc₂S₄, and leaves it partly filled, with ScS₂)", "Gd₂O₃ ends, before relaxing and in one cell of its face, in Gd₃O₃, GdO₃ at 0.4 Å, GdO₃ at 1.9 Å, Gd₃O₂ at 2.2 Å", "the potential has no spin, and was given Y in place of Gd"], "other_endings": ["in the same DFT with Gd₂O₃ ending in GdO₃, Gd₃O₂ at 0.4 Å, O at 0.6 Å, Gd₃O₃ at 2.1 Å, which ranks 0.25 J/m² behind: valence offset −0.78 eV, conduction offset +2.01 eV, dipole −1.20 eV and work of separation 1.02 J/m², with a bare ionisation energy of 5.89 eV for Gd₂O₃ and O–Sc nearest across (its joined cell's furthest atom, of S, moved 2.09 Å; less sure, for a rearranged joined cell and a rearranged bare slab)"], "bonding": "shortest distance across 1.89 Å (O–Sc, the film's atom first); contacts within 1.17 times their covalent radii and 0.7 Å of both atoms' shortest: O–Sc 1.9 per nm² at 1.89–1.96 Å, O–Mg 1.3 per nm² at 1.98–2.00 Å, Gd–S 8.1 per nm² at 2.70–3.47 Å", "structure": {"cell_A": [[0.0, 10.634, 0.0], [-15.039, 0.0, 0.0], [0.0, 0.0, 51.2]], "symbols": "S Sc S Mg Mg Sc Sc S S S S S S Sc Sc S S Mg Mg Sc Sc S S S S S S Sc Sc S S Mg Mg Sc Sc S S S S S S Sc Sc S S Mg Mg Sc Sc S S S S S S Sc Sc S S Mg Mg Sc Sc S S S S S Sc S S Sc S Mg Mg Sc Sc S S S S S S Sc Sc S S Mg Mg Sc Sc S S S S S S Sc Sc S S Mg Mg Sc Sc S S S S S S Sc Sc S S Mg Mg Sc Sc S S S S S S Sc Sc S S Mg Mg Sc Sc S S S S S Sc S O Gd O O Gd Gd O O Gd O Gd O O O Gd Gd O O O Gd O Gd O O Gd Gd O O Gd O Gd O O O Gd Gd O O O Gd O Gd O O Gd Gd O O Gd O Gd O O O Gd Gd O O O Gd O Gd O O Gd Gd O O Gd O Gd O O O Gd Gd O O O Gd O Gd O O Gd Gd O O Gd O Gd O O O Gd Gd O O O Gd O Gd O O Gd Gd O O Gd O Gd O O O Gd Gd O O O Gd O Gd O O Gd Gd O O Gd O Gd O O O Gd Gd O O O Gd O Gd O O Gd Gd O O Gd O Gd O O O Gd Gd O O O Gd O Gd O O Gd Gd O O Gd O Gd O O O Gd Gd O O O Gd O Gd O O Gd Gd O O Gd O Gd O O O Gd Gd O O O Gd", "substrate_atoms": 140, "positions_from_the_learned_potential_A": [[-3.74, 6.37, 6.89], [-3.76, 4.11, 7.41], [-3.76, 1.55, 7.23], [-3.76, 7.93, 8.72], [-7.52, 5.18, 9.3], [-5.46, 1.17, 9.07], [-2.06, 1.18, 9.07], [-1.92, 3.83, 9.03], [-1.81, 9.4, 8.97], [-5.6, 3.83, 9.02], [-5.72, 9.39, 8.97], [-3.76, 1.48, 10.84], [-7.52, 1.29, 10.62], [-7.52, 9.35, 10.74], [-3.76, 4.07, 10.92], [-3.76, 6.58, 10.94], [-7.52, 6.78, 10.98], [-7.52, 2.66, 12.73], [-3.76, 0.0, 12.73], [-1.88, 6.65, 12.73], [-5.64, 6.65, 12.73], [-5.75, 9.23, 12.73], [-5.53, 4.07, 12.73], [-1.77, 9.23, 12.73], [-1.99, 4.07, 12.73], [-7.52, 6.72, 14.5], [-3.76, 6.57, 14.5], [-3.76, 3.99, 14.61], [-7.52, 9.3, 14.61], [-7.52, 1.25, 14.72], [-3.76, 1.41, 14.72], [-3.76, 7.98, 16.49], [-7.52, 5.32, 16.49], [-5.64, 1.33, 16.49], [-1.88, 1.33, 16.49], [-1.99, 3.91, 16.49], [-1.77, 9.38, 16.49], [-5.53, 3.91, 16.49], [-5.75, 9.38, 16.49], [-3.76, 1.41, 18.26], [-7.52, 1.25, 18.26], [-7.52, 9.3, 18.37], [-3.76, 3.99, 18.37], [-3.76, 6.57, 18.48], [-7.52, 6.72, 18.48], [-7.55, 2.67, 20.23], [-3.73, 10.49, 20.07], [-1.81, 6.66, 20.27], [-5.64, 6.66, 20.21], [-5.75, 9.2, 20.26], [-5.54, 4.07, 20.22], [-1.71, 9.21, 20.33], [-1.95, 4.04, 20.18], [-7.49, 6.71, 21.99], [-3.76, 6.52, 21.97], [-3.7, 4.02, 21.92], [-7.47, 9.28, 22.23], [-7.51, 1.25, 22.21], [-3.82, 1.43, 21.95], [-3.71, 8.28, 23.67], [-7.8, 5.28, 23.91], [-5.52, 1.24, 23.78], [-2.02, 1.27, 23.62], [-1.75, 3.9, 23.75], [-1.66, 9.46, 24.14], [-5.81, 3.82, 24.08], [-5.75, 9.45, 24.13], [-3.68, 1.51, 25.37], [-3.7, 4.48, 25.15], [-3.86, 6.82, 25.55], [-11.26, 6.37, 6.89], [-11.28, 4.11, 7.41], [-11.28, 1.55, 7.23], [-11.28, 7.93, 8.72], [-0.0, 5.18, 9.3], [-12.98, 1.17, 9.07], [-9.58, 1.18, 9.07], [-9.44, 3.83, 9.03], [-9.32, 9.4, 8.97], [-13.12, 3.83, 9.02], [-13.24, 9.39, 8.97], [-11.28, 1.48, 10.84], [-15.04, 1.29, 10.62], [-15.04, 9.35, 10.74], [-11.28, 4.07, 10.92], [-11.28, 6.58, 10.94], [-0.0, 6.78, 10.98], [0.0, 2.66, 12.73], [-11.28, 0.0, 12.73], [-9.4, 6.65, 12.73], [-13.16, 6.65, 12.73], [-13.27, 9.23, 12.73], [-13.05, 4.07, 12.73], [-9.29, 9.23, 12.73], [-9.51, 4.07, 12.73], [0.0, 6.72, 14.5], [-11.28, 6.57, 14.5], [-11.28, 3.99, 14.61], [0.0, 9.3, 14.61], [0.0, 1.25, 14.72], [-11.28, 1.41, 14.72], [-11.28, 7.98, 16.49], [0.0, 5.32, 16.49], [-13.16, 1.33, 16.49], [-9.4, 1.33, 16.49], [-9.51, 3.91, 16.49], [-9.29, 9.38, 16.49], [-13.05, 3.91, 16.49], [-13.27, 9.38, 16.49], [-11.28, 1.41, 18.26], [0.0, 1.25, 18.26], [0.0, 9.3, 18.37], [-11.28, 3.99, 18.37], [-11.28, 6.57, 18.48], [0.0, 6.72, 18.48], [-14.99, 2.6, 20.3], [-11.29, 10.49, 20.1], [-9.4, 6.64, 20.25], [-13.21, 6.64, 20.29], [-13.29, 9.19, 20.29], [-13.04, 4.06, 20.3], [-9.26, 9.2, 20.29], [-9.56, 4.06, 20.33], [-0.0, 6.65, 22.04], [-11.29, 6.54, 22.07], [-11.34, 4.02, 22.19], [-14.98, 9.12, 22.28], [-14.91, 1.16, 22.32], [-11.43, 1.41, 22.03], [-10.95, 8.17, 23.89], [-0.09, 4.92, 25.46], [-12.95, 1.07, 23.92], [-9.61, 1.18, 23.65], [-9.55, 3.62, 24.11], [-9.05, 9.56, 24.1], [-13.1, 3.87, 24.4], [-13.19, 9.18, 24.2], [-11.28, 1.14, 25.67], [-11.26, 5.14, 25.76], [-9.4, 6.6, 25.17], [-9.53, 9.27, 44.31], [-14.71, 10.59, 44.12], [-13.08, 9.14, 44.25], [-13.32, 4.55, 44.09], [-11.27, 10.53, 43.94], [-11.29, 5.23, 43.91], [-9.25, 6.11, 44.04], [-2.1, 6.7, 43.74], [-7.87, 10.55, 43.77], [-13.14, 1.29, 43.7], [-9.62, 7.87, 42.6], [-11.06, 3.78, 42.38], [-0.09, 9.53, 42.31], [-11.58, 6.63, 42.33], [-13.18, 8.24, 42.22], [-5.68, 8.3, 42.3], [-14.76, 6.66, 42.08], [-11.21, 9.49, 42.03], [-7.79, 9.1, 42.07], [-1.66, 7.89, 41.98], [-5.75, 6.68, 40.66], [-11.04, 5.27, 40.54], [-9.25, 6.77, 40.59], [-9.58, 1.0, 40.4], [-7.54, 10.59, 40.32], [-0.02, 10.6, 40.32], [-13.02, 4.24, 40.26], [-13.34, 9.1, 40.09], [-11.55, 10.6, 40.1], [-1.84, 9.22, 40.0], [-5.9, 7.94, 38.72], [-14.83, 6.79, 38.64], [-11.37, 6.33, 38.62], [-7.85, 9.23, 38.55], [-9.42, 7.6, 38.47], [-1.9, 7.61, 38.48], [-10.99, 9.23, 38.4], [-7.47, 6.31, 38.32], [-11.54, 1.45, 38.31], [-12.93, 7.94, 38.23], [-9.5, 3.9, 36.89], [-14.81, 5.28, 36.81], [-5.5, 9.08, 36.8], [-13.33, 9.54, 36.65], [-11.29, 5.28, 36.57], [-11.3, 10.59, 36.57], [-9.26, 1.01, 36.48], [-9.57, 6.8, 36.34], [-7.78, 5.28, 36.32], [-13.09, 6.66, 36.25], [-2.14, 7.93, 34.9], [-11.05, 9.1, 34.82], [-7.61, 9.57, 34.81], [-11.6, 1.33, 34.74], [-5.65, 8.28, 34.66], [-13.17, 8.27, 34.66], [-7.22, 6.65, 34.58], [-11.22, 4.23, 34.51], [-0.24, 9.09, 34.49], [-9.17, 7.94, 34.42], [-13.26, 6.65, 33.07], [-11.05, 10.6, 32.99], [-1.74, 6.79, 32.98], [-9.57, 6.34, 32.84], [-0.02, 10.6, 32.75], [-7.54, 10.6, 32.75], [-13.02, 9.54, 32.66], [-5.81, 9.08, 32.53], [-11.54, 5.27, 32.51], [-9.34, 9.22, 32.43], [-13.43, 7.93, 31.13], [-7.32, 6.8, 31.05], [-11.39, 0.99, 31.01], [-0.34, 9.19, 31.0], [-1.89, 7.58, 30.87], [-9.43, 7.62, 30.89], [-11.01, 3.9, 30.77], [-14.96, 6.27, 30.67], [-11.55, 6.76, 30.74], [-5.43, 7.95, 30.66], [-9.5, 9.26, 29.36], [-14.82, 10.51, 29.25], [-13.04, 9.03, 29.23], [-13.35, 4.16, 29.02], [-11.3, 10.53, 28.88], [-11.34, 5.31, 29.05], [-9.36, 6.35, 28.94], [-2.02, 6.8, 28.74], [-7.72, 10.59, 28.69], [-13.13, 1.3, 28.65], [-9.55, 8.0, 27.42], [-11.06, 3.87, 27.24], [-0.1, 9.36, 27.41], [-11.96, 6.41, 27.1], [-13.25, 8.26, 27.06], [-5.55, 8.39, 27.17], [-0.0, 6.46, 26.69], [-11.3, 9.2, 27.12], [-7.65, 8.9, 27.22], [-1.74, 8.09, 26.9], [-2.01, 3.95, 44.31], [-7.19, 5.27, 44.12], [-5.57, 3.82, 44.25], [-5.8, 9.87, 44.09], [-3.75, 5.22, 43.94], [-3.77, 10.55, 43.91], [-1.73, 0.79, 44.04], [-9.62, 1.38, 43.74], [-0.35, 5.23, 43.77], [-5.62, 6.61, 43.7], [-2.1, 2.56, 42.6], [-3.54, 9.1, 42.38], [-7.61, 4.22, 42.31], [-4.06, 1.31, 42.33], [-5.66, 2.92, 42.22], [-13.2, 2.98, 42.3], [-7.24, 1.34, 42.08], [-3.69, 4.17, 42.03], [-0.27, 3.78, 42.07], [-9.18, 2.57, 41.98], [-13.27, 1.36, 40.66], [-3.52, 10.59, 40.54], [-1.73, 1.46, 40.59], [-2.06, 6.32, 40.4], [-0.02, 5.28, 40.32], [-7.54, 5.28, 40.32], [-5.5, 9.55, 40.26], [-5.82, 3.78, 40.09], [-4.03, 5.28, 40.1], [-9.36, 3.9, 40.0], [-13.42, 2.62, 38.72], [-7.31, 1.47, 38.64], [-3.85, 1.01, 38.62], [-0.33, 3.92, 38.55], [-1.9, 2.28, 38.47], [-9.42, 2.29, 38.48], [-3.47, 3.91, 38.4], [-14.98, 1.0, 38.32], [-4.02, 6.77, 38.31], [-5.41, 2.63, 38.23], [-1.98, 9.22, 36.89], [-7.29, 10.6, 36.81], [-13.02, 3.76, 36.8], [-5.81, 4.23, 36.65], [-3.77, 10.6, 36.57], [-3.78, 5.28, 36.57], [-1.75, 6.33, 36.48], [-2.05, 1.48, 36.34], [-0.26, 10.6, 36.32], [-5.57, 1.34, 36.25], [-9.66, 2.62, 34.9], [-3.54, 3.79, 34.82], [-0.09, 4.25, 34.81], [-4.08, 6.65, 34.74], [-13.17, 2.96, 34.66], [-5.65, 2.95, 34.66], [-14.74, 1.33, 34.58], [-3.7, 9.55, 34.51], [-7.76, 3.78, 34.49], [-1.65, 2.63, 34.42], [-5.74, 1.34, 33.07], [-3.54, 5.29, 32.99], [-9.26, 1.48, 32.98], [-2.05, 1.02, 32.84], [-7.53, 5.28, 32.75], [-0.02, 5.28, 32.75], [-5.5, 4.22, 32.66], [-13.33, 3.77, 32.53], [-4.02, 10.59, 32.51], [-1.82, 3.91, 32.43], [-5.87, 2.63, 31.1], [-14.8, 1.44, 31.07], [-3.86, 6.32, 31.01], [-7.89, 3.92, 30.98], [-9.41, 2.26, 30.86], [-1.89, 2.28, 30.93], [-3.44, 9.17, 30.9], [-7.45, 1.02, 30.71], [-3.96, 1.49, 30.89], [-12.93, 2.57, 30.67], [-1.99, 3.91, 29.28], [-7.34, 5.32, 29.22], [-5.53, 3.95, 29.31], [-5.77, 9.57, 29.15], [-3.82, 5.37, 28.96], [-3.75, 10.57, 29.11], [-1.69, 0.98, 29.0], [-9.61, 1.47, 28.75], [-0.31, 5.27, 28.66], [-5.59, 6.73, 28.63], [-2.26, 2.52, 27.58], [-3.51, 9.19, 27.46], [-7.7, 4.12, 27.43], [-4.27, 1.72, 28.12], [-5.77, 2.92, 27.28], [-13.15, 2.87, 27.23], [-7.31, 1.39, 27.0], [-3.73, 4.16, 27.01], [-0.23, 3.54, 26.92], [-9.13, 2.62, 26.97]], "relaxed_positions_A": [[-3.74, 6.37, 6.89], [-3.76, 4.11, 7.41], [-3.76, 1.55, 7.23], [-3.76, 7.93, 8.72], [-7.52, 5.18, 9.3], [-5.46, 1.17, 9.07], [-2.06, 1.18, 9.07], [-1.92, 3.83, 9.03], [-1.81, 9.4, 8.97], [-5.6, 3.83, 9.02], [-5.72, 9.39, 8.97], [-3.76, 1.48, 10.84], [-7.52, 1.29, 10.62], [-7.52, 9.35, 10.74], [-3.76, 4.07, 10.92], [-3.76, 6.58, 10.94], [-7.52, 6.78, 10.98], [-7.52, 2.66, 12.73], [-3.76, 0.0, 12.73], [-1.88, 6.65, 12.73], [-5.64, 6.65, 12.73], [-5.75, 9.23, 12.73], [-5.53, 4.07, 12.73], [-1.77, 9.23, 12.73], [-1.99, 4.07, 12.73], [-7.52, 6.72, 14.5], [-3.76, 6.57, 14.5], [-3.76, 3.99, 14.61], [-7.52, 9.3, 14.61], [-7.52, 1.25, 14.72], [-3.76, 1.41, 14.72], [-3.76, 7.98, 16.49], [-7.52, 5.32, 16.49], [-5.64, 1.33, 16.49], [-1.88, 1.33, 16.49], [-1.99, 3.91, 16.49], [-1.77, 9.38, 16.49], [-5.53, 3.91, 16.49], [-5.75, 9.38, 16.49], [-3.76, 1.41, 18.26], [-7.52, 1.25, 18.26], [-7.52, 9.3, 18.37], [-3.76, 3.99, 18.37], [-3.76, 6.57, 18.48], [-7.52, 6.72, 18.48], [-7.56, 2.68, 20.23], [-3.73, 10.49, 20.09], [-1.81, 6.67, 20.27], [-5.64, 6.67, 20.21], [-5.75, 9.21, 20.24], [-5.54, 4.08, 20.22], [-1.71, 9.22, 20.32], [-1.95, 4.05, 20.18], [-7.49, 6.73, 21.98], [-3.76, 6.54, 21.96], [-3.71, 4.04, 21.94], [-7.46, 9.3, 22.24], [-7.53, 1.27, 22.2], [-3.8, 1.45, 21.96], [-3.7, 8.27, 23.7], [-7.81, 5.29, 23.9], [-5.52, 1.27, 23.76], [-2.03, 1.3, 23.65], [-1.75, 3.91, 23.75], [-1.66, 9.49, 24.16], [-5.79, 3.86, 24.02], [-5.74, 9.48, 24.09], [-3.71, 1.56, 25.39], [-3.69, 4.42, 25.21], [-3.87, 6.79, 25.57], [-11.26, 6.37, 6.89], [-11.28, 4.11, 7.41], [-11.28, 1.55, 7.23], [-11.28, 7.93, 8.72], [-0.0, 5.18, 9.3], [-12.98, 1.17, 9.07], [-9.58, 1.18, 9.07], [-9.44, 3.83, 9.03], [-9.32, 9.4, 8.97], [-13.12, 3.83, 9.02], [-13.24, 9.39, 8.97], [-11.28, 1.48, 10.84], [-15.04, 1.29, 10.62], [-15.04, 9.35, 10.74], [-11.28, 4.07, 10.92], [-11.28, 6.58, 10.94], [-0.0, 6.78, 10.98], [0.0, 2.66, 12.73], [-11.28, 0.0, 12.73], [-9.4, 6.65, 12.73], [-13.16, 6.65, 12.73], [-13.27, 9.23, 12.73], [-13.05, 4.07, 12.73], [-9.29, 9.23, 12.73], [-9.51, 4.07, 12.73], [0.0, 6.72, 14.5], [-11.28, 6.57, 14.5], [-11.28, 3.99, 14.61], [0.0, 9.3, 14.61], [0.0, 1.25, 14.72], [-11.28, 1.41, 14.72], [-11.28, 7.98, 16.49], [0.0, 5.32, 16.49], [-13.16, 1.33, 16.49], [-9.4, 1.33, 16.49], [-9.51, 3.91, 16.49], [-9.29, 9.38, 16.49], [-13.05, 3.91, 16.49], [-13.27, 9.38, 16.49], [-11.28, 1.41, 18.26], [0.0, 1.25, 18.26], [0.0, 9.3, 18.37], [-11.28, 3.99, 18.37], [-11.28, 6.57, 18.48], [0.0, 6.72, 18.48], [-14.99, 2.61, 20.32], [-11.29, 10.49, 20.11], [-9.4, 6.65, 20.25], [-13.22, 6.64, 20.3], [-13.3, 9.19, 20.29], [-13.03, 4.06, 20.3], [-9.26, 9.21, 20.28], [-9.57, 4.06, 20.33], [-0.01, 6.65, 22.04], [-11.29, 6.55, 22.05], [-11.35, 4.04, 22.23], [-14.98, 9.12, 22.31], [-14.93, 1.16, 22.31], [-11.44, 1.42, 22.02], [-10.94, 8.17, 23.89], [-0.07, 4.91, 25.5], [-12.97, 1.07, 23.91], [-9.64, 1.18, 23.65], [-9.56, 3.62, 24.11], [-9.05, 9.56, 24.09], [-13.08, 3.91, 24.39], [-13.18, 9.19, 24.18], [-11.3, 1.14, 25.63], [-11.26, 5.14, 25.83], [-9.41, 6.61, 25.17], [-9.53, 9.24, 44.51], [-14.7, 10.56, 44.32], [-13.08, 9.11, 44.45], [-13.31, 4.52, 44.29], [-11.27, 10.5, 44.14], [-11.29, 5.2, 44.11], [-9.25, 6.08, 44.24], [-2.09, 6.67, 43.94], [-7.86, 10.52, 43.97], [-13.13, 1.26, 43.9], [-9.61, 7.84, 42.8], [-11.06, 3.75, 42.58], [-0.09, 9.5, 42.51], [-11.58, 6.6, 42.53], [-13.18, 8.21, 42.42], [-5.67, 8.27, 42.5], [-14.75, 6.63, 42.28], [-11.21, 9.46, 42.23], [-7.78, 9.06, 42.27], [-1.65, 7.86, 42.18], [-5.75, 6.65, 40.86], [-11.04, 5.24, 40.74], [-9.25, 6.74, 40.79], [-9.57, 0.97, 40.6], [-7.53, 10.56, 40.52], [-0.01, 10.57, 40.52], [-13.01, 4.21, 40.46], [-13.34, 9.07, 40.29], [-11.55, 10.57, 40.3], [-1.83, 9.19, 40.2], [-5.9, 7.91, 38.92], [-14.82, 6.75, 38.84], [-11.37, 6.3, 38.82], [-7.84, 9.2, 38.75], [-9.41, 7.57, 38.67], [-1.9, 7.57, 38.67], [-10.98, 9.2, 38.6], [-7.46, 6.28, 38.52], [-11.53, 1.42, 38.51], [-12.93, 7.91, 38.43], [-9.5, 3.87, 37.09], [-14.81, 5.25, 37.01], [-5.49, 9.05, 37.0], [-13.32, 9.51, 36.85], [-11.29, 5.25, 36.77], [-11.29, 10.56, 36.77], [-9.26, 0.98, 36.68], [-9.57, 6.77, 36.54], [-7.77, 5.25, 36.52], [-13.08, 6.63, 36.45], [-2.13, 7.9, 35.1], [-11.05, 9.07, 35.02], [-7.6, 9.54, 35.01], [-11.6, 1.3, 34.94], [-5.65, 8.25, 34.86], [-13.16, 8.24, 34.86], [-7.21, 6.62, 34.78], [-11.21, 4.2, 34.71], [-0.24, 9.06, 34.69], [-9.16, 7.91, 34.62], [-13.25, 6.62, 33.27], [-11.05, 10.57, 33.19], [-1.74, 6.76, 33.18], [-9.57, 6.3, 33.04], [-0.01, 10.57, 32.95], [-7.53, 10.57, 32.95], [-13.02, 9.51, 32.86], [-5.8, 9.05, 32.72], [-11.53, 5.24, 32.71], [-9.33, 9.19, 32.63], [-13.42, 7.9, 31.29], [-7.33, 6.77, 31.21], [-11.4, 0.95, 31.16], [-0.33, 9.16, 31.15], [-1.88, 7.53, 31.02], [-9.42, 7.6, 31.05], [-11.01, 3.88, 30.92], [-14.93, 6.23, 30.81], [-11.53, 6.74, 30.89], [-5.42, 7.91, 30.81], [-9.48, 9.23, 29.48], [-14.81, 10.47, 29.38], [-13.04, 8.95, 29.32], [-13.34, 4.11, 29.11], [-11.29, 10.5, 29.03], [-11.34, 5.29, 29.17], [-9.36, 6.33, 29.06], [-2.0, 6.81, 28.83], [-7.71, 10.57, 28.79], [-13.13, 1.26, 28.77], [-9.57, 7.96, 27.5], [-11.07, 3.86, 27.3], [-0.11, 9.4, 27.47], [-11.92, 6.41, 27.17], [-13.24, 8.27, 27.11], [-5.55, 8.34, 27.26], [0.02, 6.45, 26.74], [-11.29, 9.24, 27.19], [-7.65, 8.89, 27.29], [-1.74, 8.07, 26.95], [-2.01, 3.92, 44.51], [-7.18, 5.24, 44.32], [-5.56, 3.79, 44.45], [-5.79, 9.84, 44.29], [-3.75, 5.18, 44.14], [-3.77, 10.52, 44.11], [-1.73, 0.76, 44.24], [-9.61, 1.35, 43.94], [-0.34, 5.2, 43.97], [-5.62, 6.58, 43.9], [-2.09, 2.52, 42.8], [-3.54, 9.07, 42.58], [-7.61, 4.19, 42.51], [-4.06, 1.28, 42.53], [-5.66, 2.89, 42.42], [-13.19, 2.95, 42.5], [-7.23, 1.31, 42.28], [-3.69, 4.14, 42.23], [-0.26, 3.75, 42.27], [-9.17, 2.54, 42.18], [-13.27, 1.33, 40.86], [-3.52, 10.56, 40.74], [-1.73, 1.43, 40.79], [-2.05, 6.29, 40.6], [-0.01, 5.24, 40.52], [-7.53, 5.25, 40.52], [-5.49, 9.52, 40.46], [-5.82, 3.75, 40.29], [-4.03, 5.25, 40.3], [-9.35, 3.87, 40.2], [-13.42, 2.59, 38.92], [-7.3, 1.44, 38.84], [-3.85, 0.98, 38.82], [-0.33, 3.89, 38.75], [-1.9, 2.25, 38.67], [-9.42, 2.26, 38.67], [-3.46, 3.88, 38.6], [-14.98, 0.97, 38.52], [-4.01, 6.74, 38.51], [-5.41, 2.59, 38.43], [-1.98, 9.19, 37.09], [-7.29, 10.57, 37.01], [-13.01, 3.73, 37.0], [-5.8, 4.2, 36.85], [-3.77, 10.57, 36.77], [-3.77, 5.25, 36.77], [-1.74, 6.3, 36.68], [-2.05, 1.45, 36.54], [-0.25, 10.57, 36.52], [-5.56, 1.31, 36.45], [-9.65, 2.58, 35.1], [-3.53, 3.76, 35.02], [-0.08, 4.22, 35.01], [-4.08, 6.62, 34.94], [-13.17, 2.93, 34.86], [-5.64, 2.92, 34.86], [-14.73, 1.3, 34.78], [-3.69, 9.52, 34.71], [-7.76, 3.74, 34.69], [-1.64, 2.59, 34.62], [-5.73, 1.31, 33.27], [-3.53, 5.26, 33.19], [-9.26, 1.45, 33.18], [-2.05, 0.99, 33.04], [-7.53, 5.25, 32.95], [-0.01, 5.25, 32.95], [-5.5, 4.19, 32.86], [-13.32, 3.74, 32.72], [-4.01, 10.56, 32.71], [-1.81, 3.88, 32.63], [-5.87, 2.6, 31.26], [-14.81, 1.41, 31.22], [-3.85, 6.26, 31.14], [-7.88, 3.9, 31.12], [-9.4, 2.23, 31.01], [-1.88, 2.27, 31.08], [-3.44, 9.14, 31.06], [-7.44, 0.98, 30.86], [-3.95, 1.46, 31.03], [-12.94, 2.56, 30.81], [-1.95, 3.89, 29.37], [-7.34, 5.29, 29.36], [-5.53, 3.89, 29.41], [-5.77, 9.51, 29.26], [-3.8, 5.34, 29.07], [-3.74, 10.53, 29.24], [-1.68, 0.95, 29.13], [-9.61, 1.47, 28.85], [-0.27, 5.27, 28.74], [-5.59, 6.69, 28.74], [-2.21, 2.47, 27.65], [-3.51, 9.19, 27.53], [-7.71, 4.11, 27.51], [-4.23, 1.7, 28.21], [-5.76, 2.9, 27.35], [-13.14, 2.83, 27.3], [-7.29, 1.35, 27.08], [-3.71, 4.15, 27.08], [-0.21, 3.54, 26.95], [-9.13, 2.58, 27.03]], "largest_force_eV_per_A": 0.065}, "notes_on_the_results": {"warnings": ["MgSc₂S₄'s bare levels, and so the dipole, are those of its partly filled plane, and may be far from a real surface's. So may the line-up, where the crystals hardly bond.", "The joined cell has rearranged, moving an atom of S in MgSc₂S₄ by 2.0 Å, and another search could end elsewhere.", "Alone, the slab of MgSc₂S₄ has rearranged, moving an atom of S by 1.5 Å. Its bare levels are that slab's, and the work is measured against it."]}, "run_times": ["structure search with the learned potential PET-MAD and D3 (340 atoms): 926 s on 16 vCPUs (Intel Xeon).", "r²SCAN+rVV10 potentials and edges of a bulk crystal in our DFT code (14 atoms): 10 s on 16 vCPUs (AMD EPYC).", "HSE06 band edges of a bulk crystal in our DFT code (14 atoms): 12 s on 16 vCPUs (AMD EPYC).", "r²SCAN+rVV10 potentials and edges of a bulk crystal in our DFT code (40 atoms): 15 s on 16 vCPUs (AMD EPYC).", "HSE06 band edges of a bulk crystal in our DFT code (40 atoms): 206 s on 60 vCPUs (AMD EPYC).", "r²SCAN+rVV10 relaxation of a slab in our DFT code, 5 runs (340 atoms): 3,049 to 6,141 s each on 60 vCPUs (Intel Xeon).", "r²SCAN+rVV10 single point of a slab in our DFT code, 2 runs (340 atoms): 1,196 to 1,361 s each on 60 vCPUs (Intel Xeon).", "r²SCAN+rVV10 relaxation of a slab in our DFT code (140 atoms): 267 s on 16 vCPUs (Intel Xeon).", "r²SCAN+rVV10 single point of a slab in our DFT code (140 atoms): 85 s on 16 vCPUs (Intel Xeon).", "r²SCAN+rVV10 relaxation of a slab in our DFT code, 2 runs (200 atoms): 1,597 to 2,245 s each on 16 vCPUs (AMD EPYC, Intel Xeon).", "r²SCAN+rVV10 single point of a slab in our DFT code, 2 runs (200 atoms): 639 to 687 s each on 16 vCPUs (Intel Xeon)."]}